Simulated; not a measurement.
{"title": "Diffusion of Cr through Ni₃Si, as an interstitial", "series": ["Cr in silicides, between the sites", "Guests in Ni₃Si, between the sites"], "method": "Plane-wave PAW DFT in our DFT code, in a neutral periodic cell of the ideal crystal, of fixed size, at 0 K, with no zero-point energy or spin–orbit coupling. The learned potential PET-MAD-S 1.6 proposed starting structures, and gives none of the values. r²SCAN relaxed them with quicker settings: a 2×2×2 k-mesh, a smearing of 0.2 eV, coarser grids, larger cores for a host's late metals, and plane waves that fade out around 390 eV. r²SCAN's energies are single points at those structures, on a 7×7×7 mesh (interpolated from a coarser one) with that cutoff at 510 eV and a search for lower electronic and magnetic states, and are extrapolated from a smearing of 0.1 eV to none. PBEsol, RPBE and optB86b-vdW gave single points on the coarse mesh, with spin only where r²SCAN has moments and with those structures stretched to each one's own lattice, and take r²SCAN's correction for the mesh.", "search": "The potential found 16 forms and tried 88 paths between them. r²SCAN then made 30 relaxations, screened the saddles that could matter by single points, and made 29 climbing-image elastic bands, from bent starts. No saddle's vibrations were calculated. The search lets the guest push out a host atom that stays near, but adds no other defect to the ideal crystal. This is diffusion through the perfect lattice, while in a real film grain boundaries are often much faster.", "definitions": "The migration barrier is the highest saddle of the lowest path found on which the guest can travel without end, over the defect's lowest form. The highest saddle over the guest's own element is the solution energy plus the barrier. The guest comes from body-centred cubic Cr, begun antiferromagnetic, whose atoms' moments, in μB, are 2.5 in r²SCAN, 0.0 in PBEsol, 1.4 in RPBE and 0.8 in optB86b-vdW. A relaxation volume is by how much the defect would swell a free crystal, and directions are on the conventional cell's three axes.", "known_errors": "Interstitials' barriers in compounds haven't been checked against measurements. In tests, a final mesh 1.6 times as dense moved 9 barriers by 0.01 eV on average (0.4% of their size, and 0.03 eV at most), and 21 vacancies' formation energies by 0.03 eV on average (1.4% of their size, and 0.13 eV at most). Cells of twice the size moved 14 barriers by 0.09 eV on average (3.0% of their size, and 0.39 eV at most), and 12 vacancies' formation energies by 0.07 eV on average (2.3% of their size, and 0.29 eV at most). VASP in our DFT code's place moved 7 barriers by 0.01 eV on average (0.3% of their size, and 0.02 eV at most), and 4 vacancies' formation energies by 0.01 eV on average (0.3% of their size, and 0.02 eV at most). The search can miss a lower path or form. Of 53 routes that a test searched again, twice as hard and with other potentials, 4 ended with a saddle or a resting form over 0.1 eV lower, and 2 with one that much higher, by up to 23% of the barrier. ", "host": {"name": "Ni₃Si", "structure": "Cu₃Au type", "space_group": "Pm-3m (221)", "r²SCAN lattice constants, Å": [3.464, 3.464, 3.464], "r²SCAN bulk modulus, GPa": 240, "supercell": "108 sites, at least 10.39 Å from their images", "formation energy, eV per atom": {"r²SCAN": -0.43, "PBEsol": -0.53, "RPBE": -0.43, "optB86b-vdW": -0.45}, "r²SCAN mean Bader charges, e": {"Ni": -0.16, "Si": 0.47}, "r²SCAN chemical potentials, in eV from the pure elements'": {"Ni-rich": {"Ni": 0.0, "Si": -1.74}, "Si-rich": {"Ni": -0.58, "Si": 0.0}}}, "values": {"migration barrier, eV": {"r²SCAN": 1.08, "PBEsol": 0.62, "RPBE": 0.71, "optB86b-vdW": 0.6}, "solution energy, eV": {"r²SCAN": 4.23, "PBEsol": 4.54, "RPBE": 3.78, "optB86b-vdW": 4.1}, "highest saddle over the guest's own element, eV": {"r²SCAN": 5.31, "PBEsol": 5.16, "RPBE": 4.48, "optB86b-vdW": 4.71}, "directions": "That barrier is for travel within the (0 0 1) plane or any equivalent.", "migration barrier in all three dimensions, eV": {"r²SCAN": 1.49, "PBEsol": 1.43, "RPBE": 1.3, "optB86b-vdW": 1.34}, "with the guest never resting on a host atom's site": {"lowest such form over the lowest of all, eV": {"r²SCAN": 0.97, "PBEsol": 0.5, "RPBE": 0.61, "optB86b-vdW": 0.49}, "migration barrier from that form, eV": {"r²SCAN": 0.82, "PBEsol": 0.79, "RPBE": 0.76, "optB86b-vdW": 0.75}}, "agreement": "r²SCAN, PBEsol, RPBE and optB86b-vdW put the migration barrier from 0.60 to 1.08 eV, a spread of 44% of r²SCAN's value."}, "rates": {"about": "Each is log₁₀ of a rate in s⁻¹, as ν exp(−E/kT) with that functional's energy. ν is 3.1 THz, the frequency in a sine-shaped well of the limiting hop's r²SCAN height, length and mass. That leaves out the entropy and the number of equivalent hops, which can add two or more decades, and an error of 0.1 eV is 0.75 decades at 400 °C.", "one interstitial's passages over the highest saddle": {"100 °C": {"r²SCAN": -2.1, "PBEsol": 4.1, "RPBE": 3.0, "optB86b-vdW": 4.4}, "400 °C": {"r²SCAN": 4.4, "PBEsol": 7.8, "RPBE": 7.2, "optB86b-vdW": 8.0}, "800 °C": {"r²SCAN": 7.4, "PBEsol": 9.6, "RPBE": 9.2, "optB86b-vdW": 9.7}}}, "the lowest form, in r²SCAN": {"form": "The guest is on a site of Ni, 0.11 Å from its centre. Empty or shared site: Ni (2.3 Å from the guest). An atom of Ni (2.6 Å from the guest) lies off the sites, 2.04 Å from an atom of Ni. An atom of Ni (2.6 Å from the guest) lies off the sites, 2.04 Å from an atom of Ni.", "guest's nearest atoms' distances, Å": {"Ni": [2.5, 2.51, 2.52, 2.52, 2.53, 2.53, 2.54, 2.56, 2.56], "Si": [2.58, 2.58, 2.59, 2.59]}, "guest's Bader charge, e": 0.87, "guest's Bader volume, Å³": 9.5, "guest's moment, μB": 2.8, "relaxation volume, Å³": 22.6, "atoms around the guest (x y z from it, Å)": "Ni -1.66 0.00 1.87; Ni 1.86 0.00 -1.68; Ni -1.67 -1.85 0.36; Ni -1.67 1.85 0.36; Ni 1.83 1.75 0.07; Ni 1.83 -1.75 0.07; Ni 1.79 0.00 1.80; Ni -1.64 -1.02 -1.68; Ni -1.64 1.02 -1.68; Si 0.33 -1.90 -1.72; Si 0.33 1.90 -1.72; Si 0.10 -1.78 1.87; Si 0.10 1.78 1.87; Ni -3.31 0.00 0.01; Ni 0.04 0.00 -3.33; Ni 0.10 3.48 0.08; Ni 0.10 -3.48 0.08"}, "the highest saddle, in r²SCAN": {"on a hop in which": "the guest moves 1.04 Å", "guest's nearest atoms' distances, Å": {"Ni": [2.09, 2.09, 2.28, 2.28, 2.5, 2.5], "Si": [2.25, 2.25]}, "guest's Bader charge, e": 0.45, "guest's Bader volume, Å³": 9.5, "guest's moment, μB": 1.76, "relaxation volume, Å³": 22.4, "guest's moment in the other methods, μB": {"PBEsol": 0.62, "RPBE": 1.18, "optB86b-vdW": 0.8}, "atoms around the guest (x y z from it, Å)": "Ni 0.46 2.04 0.00; Ni -2.04 -0.46 0.00; Si 0.50 -0.50 2.14; Si 0.50 -0.50 -2.14; Ni 2.23 -0.46 0.00; Ni 0.46 -2.23 0.00; Ni -1.29 1.29 1.71; Ni -1.29 1.29 -1.71; Ni 2.08 1.29 1.71; Ni 2.08 1.29 -1.71; Ni -1.29 -2.08 1.71; Ni -1.29 -2.08 -1.71; Ni -1.50 3.14 0.00; Ni -3.15 1.50 0.00"}, "path": {"about": "Energies here are r²SCAN's with the quicker settings, over form A, which is the lowest with the final ones. These hops can be repeated without end, and each round advances the guest by 2.45 Å along [1 -1 0] on average.", "forms": {"A": {"energy, eV": 0.0, "form": "The guest is on a site of Ni, 0.11 Å from its centre. Empty or shared site: Ni (2.3 Å from the guest). An atom of Ni (2.6 Å from the guest) lies off the sites, 2.04 Å from an atom of Ni. An atom of Ni (2.6 Å from the guest) lies off the sites, 2.04 Å from an atom of Ni."}, "B": {"energy, eV": 1.0, "form": "The guest lies off the sites, 1.0 Å from the nearest. Empty or shared site: Ni (1.0 Å from the guest). An atom of Ni lies off the sites, 2.01 Å from the guest."}, "C": {"energy, eV": 0.35, "form": "The guest is on a site of Ni, 0.19 Å from its centre. Empty or shared site: Ni (2.6 Å from the guest). An atom of Ni (2.2 Å from the guest) lies off the sites, 2.03 Å from an atom of Ni. An atom of Ni (3.4 Å from the guest) lies off the sites, 2.03 Å from an atom of Ni."}, "D": {"energy, eV": 0.18, "form": "The guest is on a site of Ni, 0.05 Å from its centre. Empty or shared site: Ni (3.5 Å from the guest). An atom of Ni (3.6 Å from the guest) lies off the sites, 2.03 Å from an atom of Ni. An atom of Ni (3.6 Å from the guest) lies off the sites, 2.03 Å from an atom of Ni."}}, "hops": [{"from": "B", "to": "C", "in which": "an atom of Ni moves 1.12 Å", "top, eV": 1.05}, {"from": "C", "to": "D", "in which": "an atom of Ni moves 0.96 Å", "top, eV": 0.43}, {"from": "D", "to": "C", "in which": "an atom of Ni moves 0.96 Å", "top, eV": 0.43}, {"from": "C", "to": "B", "in which": "an atom of Ni moves 1.12 Å", "top, eV": 1.05}, {"from": "B", "to": "B", "in which": "the guest moves 1.04 Å", "top, eV": 1.12}]}, "run_times": ["r²SCAN relaxation of the perfect supercell, in our DFT code (108 atoms): 38 s on 16 vCPUs (AMD EPYC).", "r²SCAN single points at the full cutoff, on the fine mesh with a search for lower electronic states, and on the coarse mesh, in our DFT code, 7 runs (108 to 109 atoms): 35 to 80 s each on one H100.", "single points in PBEsol, RPBE, optB86b-vdW, in our DFT code, 2 runs (108 to 109 atoms): 28 to 153 s each on one H100.", "relaxations of a reference crystal or molecule in each functional, in our DFT code, 8 runs (1 to 8 atoms): 6 to 24 s each on 8 vCPUs (AMD EPYC).", "a search for forms and paths with the learned potential PET-MAD-S 1.6, which only proposes structures (109 atoms): 2,562 s on 8 vCPUs (AMD EPYC).", "a stretch of the search for the lowest path, which is many r²SCAN relaxations and elastic bands, in our DFT code (109 atoms): 1,274 s on one H100."]}